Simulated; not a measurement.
{"material": "I4/mmm NbGa₃(001) on P31c Si₃N₄(10-10)", "family": "metals on semiconductors and insulators", "design": {"substrate": "Si3N4 P31c", "film": "NbGa3", "fit": 1}, "method": "One abrupt interface between two stoichiometric slabs in vacuum, at 0 K, with the film strained to the substrate. Indices are on the axes of each space group's standard setting. Each crystal was relaxed beforehand in r²SCAN+rVV10 in VASP. The learned potential PET-MAD ranked its faces and endings, and with D3 chose the arrangement, and but for magnetic metals and some other magnets set the film's thinning and inner displacements and each slab's far face, which DFT holds as they are. r²SCAN+rVV10 in our DFT code (PAW, 480 eV, dipole correction) relaxed up to 6 Å on each side of the interface, and the same atoms of each slab alone, for up to three pairs of endings. The values are those of the pair with the highest work of separation less the cost of its two cuts, which is the potential's less what the bare slabs gain in DFT. Band edges are those of the unstrained bulk crystals in HSE06, plus any spin–orbit shift from r²SCAN in VASP, lined up by the atoms' potentials in each slab's middle, and followed to the interface along any field there.", "check_against_measurements": {"summary": "The barriers were compared with published measurements on 249 pairs, whatever face was measured and with a pair's two barriers related by its measured gap, and were 0.45 eV off for electrons and 0.53 for holes (root mean square), with the largest misses on wide gaps. Their differences between two substrates under one metal beat predicting none, though for electrons only narrowly without the gaps of over 5 eV, but those between two metals on one substrate didn't: they were 0.44 eV off against 0.38, though 70% of those measured at 0.2 eV or more had the right sign. The works were compared with those of 62 pairs, mostly from liquid drops on ceramics or glass and then raised by 28% (the median by which the solid metals' calculated surface energies exceed their liquids' measured surface tensions), and were 0.76 J/m² too high on average, most of all on nitrides, SiC and diamond, and their differences were worse than predicting none (1.04 against 0.54 J/m²). The dipole is unchecked. Where two metals' barriers were calculated to differ by 0.65 eV or more, the measured difference was typically a third of that, so a ranking of metals is the calculation's, and may not hold in real contacts. The 25 electron barriers that were calculated at 0.6 eV or less, with 1.5 eV or more for holes, were 0.5 eV too low on average. About a fifth of the library was added after this comparison: most of its magnets, ordered alloys and semimetals, every crystal of over 24 atoms, and those with Pr, Nd or a noble gas. Eleven electron barriers with those metals, seven of them Cr's, were then 0.77 eV off, or 0.43 without Cr on BN, which was 2.2 eV too low. Three more were stopped unfinished.", "properties": {"electron barrier": {"bar": "missed, with an error in a change of substrate of 0.63 eV, against a bar of 0.40 and 1.31 for predicting no change", "least_change_taken_as_resolved": "0.65 eV"}, "hole barrier": {"bar": "missed, with an error in a change of substrate of 0.80 eV, against a bar of 0.40 and 1.71 for predicting no change", "least_change_taken_as_resolved": "0.8 eV"}}, "failed": {"a barrier's change between two metals on one substrate": "an error of 0.44 eV, against a bar of 0.40 and 0.38 for predicting no change", "work of separation": "an error in a change of 1.04 J/m², against a bar of 0.45 and 0.54 for predicting no change"}}, "known_limit": "Against measurements of liquid metals on crystals with a gap, this method's works of separation did worse than predicting no change. They are those of ideal, clean faces, and can be many times the measured ones, above all on diamond, SiC and nitrides.", "warnings": ["Only those faces of Si₃N₄ that have small cells were tried, so it may have one of lower energy.", "Nothing tests how far the two crystals would react in time, or whether this interface could be grown. Other faces, endings or oxygen contents can give very different values."], "caution": "Some of these results are doubtful; see the notes after them.", "substrate": {"formula": "Si3N4", "space_group": "P31c", "lattice_lengths_A": [7.744, 7.744, 5.614], "face": "(10-10)", "cells_in_the_ending": 1, "outer_planes_before_relaxing": "Si, SiN at 0.7 Å, N₄ at 1.2 Å, Si at 1.7 Å (the cut goes through a plane of Si₂, and leaves it partly filled, with Si)", "on_the_relaxed_bare_face": "each element's outermost atom lies at a depth of 0.0 Å for Si and 0.1 Å for N", "hse06_gap_eV": 6.14, "r2scan_rvv10_gap_without_spin_orbit_coupling_eV": 5.31, "spin_orbit_coupling_included": false, "bare_ionisation_energy_eV": 6.66, "bare_electron_affinity_eV": 0.52}, "film": {"formula": "NbGa3", "space_group": "I4/mmm", "lattice_lengths_A": [3.779, 3.779, 8.69], "face": "(001)", "cells_in_the_ending": 1, "outer_planes_before_relaxing": "Ga₂, NbGa at 2.2 Å", "on_the_relaxed_bare_face": "each element's outermost atom lies at a depth of 0.0 Å for Ga and 2.2 Å for Nb", "note": "The lattice lengths are the unstrained crystal's, and the bare levels the strained film's.", "bare_work_function_eV": 4.64}, "fit": "6 cells of NbGa₃(001) on 2 of Si₃N₄(10-10), with [100] along [1-210], in 86.9 Å² and 240 atoms; the film is strained by +2.5% and −1.0% in the plane and −0.2% along its normal", "values": {"electron_barrier_eV": 4.63, "hole_barrier_eV": 1.52, "work_of_separation_J_per_m2": 2.08, "shortest_distance_across_A": 1.87, "interface_dipole_eV": -0.51}, "standard_errors": {"work_of_separation_J_per_m2": 0.07, "electron_barrier_eV": 0.43, "hole_barrier_eV": 0.43, "interface_dipole_eV": 0.59, "shortest_distance_across_A": 0.02}, "definitions": {"electron_barrier_eV": "The substrate's conduction edge less the Fermi level.", "hole_barrier_eV": "The Fermi level less the substrate's valence edge.", "work_of_separation_J_per_m2": "The energy to part the interface into two relaxed slabs, with the film still strained.", "shortest_distance_across_A": "The shortest distance between an atom of the substrate and one of the film.", "interface_dipole_eV": "How far joining raises the film's levels against the substrate's, from where a common vacuum level puts them.", "standard_errors": "Rough allowances for tied endings, a field in a slab, charge in r²SCAN's bands or a semimetal's gap on the k-mesh. They aren't statistical, and leave out the method's own error."}, "search": ["the learned potential PET-MAD, with D3's dispersion, relaxed 32 placings of 4 pairs of endings, and has a work of separation of 2.13 J/m² for this one", "Si₃N₄ ends, before relaxing and in one cell of its face, in Si, SiN at 0.7 Å, N₄ at 1.2 Å, Si at 1.7 Å (the cut goes through a plane of Si₂, and leaves it partly filled, with Si)", "NbGa₃ ends, before relaxing and in one cell of its face, in Ga₂, NbGa at 2.2 Å"], "other_endings": ["in the same DFT with Si₃N₄ ending in N₂, Si₂N at 0.5 Å, Si at 1.1 Å, Si at 1.7 Å (the cut goes through a plane of N₄, and leaves it partly filled, with N₂) and NbGa₃ ending in NbGa, Ga₂ at 2.2 Å, which ranks 0.27 J/m² behind: electron barrier 3.78 eV, hole barrier 2.37 eV, dipole −1.68 eV and work of separation 1.94 J/m², with a bare ionisation energy of 8.44 eV for Si₃N₄, a bare work function of 4.39 eV for NbGa₃ and Ga–N nearest across (its joined cell's furthest atom, of Ga, moved 1.34 Å; less sure, for a rearranged joined cell, a rearranged bare slab and the start of a reaction or of mixing)", "in the same DFT with NbGa₃ ending in NbGa, Ga₂ at 2.2 Å, which ranks 0.30 J/m² behind: electron barrier 4.23 eV, hole barrier 1.91 eV, dipole −0.37 eV and work of separation 1.68 J/m², with a bare work function of 4.39 eV for NbGa₃ and Nb–N nearest across (its joined cell's furthest atom, of Nb, moved 1.20 Å; less sure, for states deep in a bare slab's gap and the start of a reaction or of mixing)", "another pair of endings ties with the first, in this ranking or in the potential's alone, so its values could have come first"], "bonding": "shortest distance across 1.87 Å (Ga–N, the film's atom first); contacts within 1.17 times their covalent radii and 0.7 Å of both atoms' shortest: Ga–N 4.6 per nm² at 1.87–1.91 Å, Ga–Si 3.5 per nm² at 2.40–2.45 Å", "structure": {"cell_A": [[0.0, 7.744, 0.0], [-11.227, 0.0, 0.0], [0.0, 0.0, 46.08]], "symbols": "Si Si N N N N N Si Si Si Si N N N N N N Si Si Si Si N N N N N Si Si Si Si N N N N N Si Si Si Si N N N N N N Si Si Si Si N N N N N Si Si Si Si N N N N N Si Si Si Si N N N N N N Si Si Si Si N N N N N Si Si Si Si N N N N N Si Si Si Si N N N N N N Si Si Si Si N N N N N Si Si Si Si N N N N N Si Si Si Si N N N N N N Si Si Si Si N N N N N Si Si Si Si N N N N N Si Si Si Si N N N N N N Si Si Si Si N N N N N Si Si Nb Ga Ga Ga Nb Ga Ga Ga Nb Ga Ga Ga Nb Ga Ga Ga Nb Ga Ga Ga Nb Ga Ga Ga Nb Ga Ga Ga Nb Ga Ga Ga Nb Ga Ga Ga Nb Ga Ga Ga Nb Ga Ga Ga Nb Ga Ga Ga Nb Ga Ga Ga Nb Ga Ga Ga Nb Ga Ga Ga Nb Ga Ga Ga Nb Ga Ga Ga Nb Ga Ga Ga", "substrate_atoms": 168, "positions_from_the_learned_potential_A": [[-0.04, 0.75, 6.71], [-2.97, 2.34, 7.33], [-4.02, 1.05, 6.85], [-1.34, 1.63, 7.18], [-3.43, 3.83, 6.98], [-5.53, 6.88, 7.2], [-2.66, 6.31, 7.56], [-3.93, 7.31, 7.81], [-1.16, 6.42, 8.32], [-1.21, 1.58, 9.0], [-2.96, 4.72, 8.3], [-1.27, 4.86, 8.99], [-2.72, 2.3, 9.15], [-4.03, 7.73, 9.48], [-1.15, 7.7, 9.49], [-5.45, 2.43, 9.49], [-4.15, 4.97, 9.61], [-0.03, 4.11, 9.92], [-4.01, 1.61, 10.01], [-4.0, 6.41, 10.56], [-1.17, 7.4, 11.17], [-5.39, 6.51, 11.58], [-2.6, 6.5, 11.56], [-0.32, 3.87, 11.66], [-4.08, 1.69, 11.73], [-1.28, 1.16, 12.04], [-0.0, 2.3, 12.31], [-0.0, 5.22, 12.69], [-2.81, 1.35, 12.86], [-2.81, 6.17, 13.24], [-4.08, 5.03, 13.51], [-1.28, 5.56, 13.82], [-3.12, 7.74, 13.89], [-5.4, 2.66, 13.99], [-2.59, 2.63, 14.01], [-3.97, 3.56, 14.43], [-1.17, 2.56, 15.01], [-1.17, 5.5, 15.55], [-2.81, 0.22, 15.58], [-1.28, 1.03, 15.82], [-2.59, 6.32, 16.11], [-3.97, 3.87, 16.13], [-1.16, 3.87, 16.13], [-5.4, 6.32, 16.15], [-4.08, 1.03, 16.43], [-0.0, 0.22, 16.68], [-3.97, 5.5, 16.71], [-3.97, 2.56, 17.25], [-1.17, 3.56, 17.83], [-5.4, 2.63, 18.24], [-2.59, 2.66, 18.26], [-0.32, 0.0, 18.36], [-4.08, 5.56, 18.44], [-1.28, 5.03, 18.74], [-0.0, 6.17, 19.01], [-0.0, 1.35, 19.4], [-2.81, 5.22, 19.56], [-2.81, 2.3, 19.95], [-4.08, 1.16, 20.22], [-1.28, 1.69, 20.5], [-3.13, 3.88, 20.61], [-5.39, 6.51, 20.7], [-2.58, 6.5, 20.7], [-3.97, 7.42, 21.12], [-1.15, 6.42, 21.69], [-1.17, 1.64, 22.24], [-2.8, 4.1, 22.31], [-1.27, 4.92, 22.55], [-2.6, 2.44, 22.81], [-3.99, 0.0, 22.8], [-1.15, 0.0, 22.77], [-5.41, 2.51, 22.89], [-4.04, 4.9, 23.23], [-11.21, 4.11, 23.42], [-4.0, 1.62, 23.37], [-3.98, 6.46, 23.99], [-1.13, 7.4, 24.45], [-5.44, 6.49, 24.85], [-2.68, 6.86, 25.04], [-0.34, 3.79, 25.06], [-4.12, 1.56, 25.13], [-1.27, 1.15, 25.29], [-0.03, 2.25, 25.68], [-2.83, 0.68, 25.87], [-5.66, 0.75, 6.71], [-8.59, 2.34, 7.33], [-9.63, 1.05, 6.85], [-6.95, 1.63, 7.18], [-9.04, 3.83, 6.98], [-11.15, 6.88, 7.2], [-8.28, 6.31, 7.56], [-9.55, 7.31, 7.81], [-6.77, 6.42, 8.32], [-6.82, 1.58, 9.0], [-8.57, 4.72, 8.3], [-6.88, 4.86, 8.99], [-8.33, 2.3, 9.15], [-9.64, 7.73, 9.48], [-6.77, 7.7, 9.49], [-11.06, 2.43, 9.49], [-9.76, 4.97, 9.61], [-5.64, 4.11, 9.92], [-9.63, 1.61, 10.01], [-9.61, 6.41, 10.56], [-6.79, 7.4, 11.17], [-11.0, 6.51, 11.58], [-8.21, 6.5, 11.56], [-5.93, 3.87, 11.66], [-9.7, 1.69, 11.73], [-6.89, 1.16, 12.04], [-5.61, 2.3, 12.31], [-5.61, 5.22, 12.69], [-8.42, 1.35, 12.86], [-8.42, 6.17, 13.24], [-9.7, 5.03, 13.51], [-6.89, 5.56, 13.82], [-8.74, 7.74, 13.89], [-11.01, 2.66, 13.99], [-8.2, 2.63, 14.01], [-9.59, 3.56, 14.43], [-6.78, 2.56, 15.01], [-6.78, 5.5, 15.55], [-8.42, 0.22, 15.58], [-6.89, 1.03, 15.82], [-8.2, 6.32, 16.11], [-9.58, 3.87, 16.13], [-6.78, 3.87, 16.13], [-11.01, 6.32, 16.15], [-9.7, 1.03, 16.43], [-5.61, 0.22, 16.68], [-9.59, 5.5, 16.71], [-9.59, 2.56, 17.25], [-6.78, 3.56, 17.83], [-11.01, 2.63, 18.24], [-8.2, 2.66, 18.26], [-5.93, 0.0, 18.36], [-9.7, 5.56, 18.44], [-6.89, 5.03, 18.74], [-5.61, 6.17, 19.01], [-5.61, 1.35, 19.4], [-8.42, 5.22, 19.56], [-8.42, 2.3, 19.95], [-9.7, 1.16, 20.22], [-6.88, 1.71, 20.51], [-8.72, 3.88, 20.61], [-10.99, 6.51, 20.68], [-8.18, 6.49, 20.72], [-9.58, 7.42, 21.12], [-6.76, 6.43, 21.73], [-6.77, 1.67, 22.25], [-8.4, 4.11, 22.31], [-6.88, 4.93, 22.63], [-8.21, 2.46, 22.81], [-9.61, 7.74, 22.8], [-6.77, 0.04, 22.79], [-11.0, 2.5, 22.77], [-9.66, 4.92, 23.2], [-5.59, 4.13, 23.54], [-9.62, 1.64, 23.33], [-9.61, 6.46, 24.0], [-6.76, 7.45, 24.48], [-11.03, 6.5, 24.94], [-8.3, 6.9, 25.03], [-5.86, 3.8, 25.26], [-9.74, 1.64, 25.06], [-6.89, 1.12, 25.5], [-5.58, 2.21, 25.83], [-8.56, 0.7, 25.89], [-0.17, 0.51, 38.87], [-9.52, 2.44, 39.37], [-9.53, 0.52, 36.83], [-0.17, 2.45, 36.84], [-9.53, 2.45, 34.59], [-0.17, 0.51, 34.72], [-0.18, 2.44, 32.45], [-9.53, 0.51, 32.43], [-0.18, 0.53, 30.23], [-9.51, 2.42, 30.24], [-9.38, 0.47, 28.17], [-0.14, 2.36, 28.13], [-7.66, 0.51, 38.87], [-5.78, 2.44, 39.37], [-5.79, 0.52, 36.83], [-7.66, 2.45, 36.84], [-5.79, 2.45, 34.59], [-7.66, 0.51, 34.72], [-7.66, 2.45, 32.47], [-5.79, 0.52, 32.48], [-7.6, 0.49, 30.31], [-5.78, 2.55, 30.25], [-5.75, 0.62, 28.25], [-7.62, 2.63, 28.26], [-3.92, 0.51, 38.87], [-2.04, 2.44, 39.37], [-2.05, 0.52, 36.83], [-3.92, 2.45, 36.84], [-2.05, 2.45, 34.59], [-3.91, 0.51, 34.72], [-3.91, 2.46, 32.47], [-2.05, 0.51, 32.44], [-3.96, 0.5, 30.36], [-2.06, 2.43, 30.16], [-2.27, 0.5, 28.23], [-4.04, 2.69, 28.15], [-0.17, 4.39, 38.87], [-9.52, 6.32, 39.37], [-9.53, 4.39, 36.83], [-0.17, 6.32, 36.84], [-9.53, 6.32, 34.59], [-0.17, 4.39, 34.72], [-0.17, 6.33, 32.42], [-9.55, 4.39, 32.47], [-0.16, 4.32, 30.34], [-9.6, 6.32, 30.03], [-9.55, 4.46, 28.06], [-0.1, 5.19, 26.29], [-7.66, 4.39, 38.87], [-5.78, 6.32, 39.37], [-5.79, 4.39, 36.83], [-7.66, 6.32, 36.84], [-5.79, 6.32, 34.59], [-7.66, 4.39, 34.72], [-7.69, 6.32, 32.45], [-5.78, 4.39, 32.49], [-7.71, 4.41, 30.39], [-5.77, 6.23, 30.32], [-5.74, 5.35, 26.34], [-7.44, 6.15, 28.18], [-3.92, 4.39, 38.87], [-2.04, 6.32, 39.37], [-2.05, 4.39, 36.83], [-3.92, 6.32, 36.84], [-2.05, 6.32, 34.59], [-3.91, 4.39, 34.72], [-3.89, 6.32, 32.47], [-2.02, 4.39, 32.47], [-3.85, 4.39, 30.38], [-1.97, 6.32, 30.07], [-1.9, 4.51, 28.08], [-4.08, 6.11, 28.2]], "relaxed_positions_A": [[-0.04, 0.75, 6.71], [-2.97, 2.34, 7.33], [-4.02, 1.05, 6.85], [-1.34, 1.63, 7.18], [-3.43, 3.83, 6.98], [-5.53, 6.88, 7.2], [-2.66, 6.31, 7.56], [-3.93, 7.31, 7.81], [-1.16, 6.42, 8.32], [-1.21, 1.58, 9.0], [-2.96, 4.72, 8.3], [-1.27, 4.86, 8.99], [-2.72, 2.3, 9.15], [-4.03, 7.73, 9.48], [-1.15, 7.7, 9.49], [-5.45, 2.43, 9.49], [-4.15, 4.97, 9.61], [-0.03, 4.11, 9.92], [-4.01, 1.61, 10.01], [-4.0, 6.41, 10.56], [-1.17, 7.4, 11.17], [-5.39, 6.51, 11.58], [-2.6, 6.5, 11.56], [-0.32, 3.87, 11.66], [-4.08, 1.69, 11.73], [-1.28, 1.16, 12.04], [-0.0, 2.3, 12.31], [-0.0, 5.22, 12.69], [-2.81, 1.35, 12.86], [-2.81, 6.17, 13.24], [-4.08, 5.03, 13.51], [-1.28, 5.56, 13.82], [-3.12, 7.74, 13.89], [-5.4, 2.66, 13.99], [-2.59, 2.63, 14.01], [-3.97, 3.56, 14.43], [-1.17, 2.56, 15.01], [-1.17, 5.5, 15.55], [-2.81, 0.22, 15.58], [-1.28, 1.03, 15.82], [-2.59, 6.32, 16.11], [-3.97, 3.87, 16.13], [-1.16, 3.87, 16.13], [-5.4, 6.32, 16.15], [-4.08, 1.03, 16.43], [-0.0, 0.22, 16.68], [-3.97, 5.5, 16.71], [-3.97, 2.56, 17.25], [-1.17, 3.56, 17.83], [-5.4, 2.63, 18.24], [-2.59, 2.66, 18.26], [-0.32, 0.0, 18.36], [-4.08, 5.56, 18.44], [-1.28, 5.03, 18.74], [-0.0, 6.17, 19.01], [-0.0, 1.35, 19.4], [-2.81, 5.22, 19.56], [-2.81, 2.3, 19.95], [-4.08, 1.16, 20.22], [-1.28, 1.69, 20.51], [-3.12, 3.88, 20.62], [-5.39, 6.52, 20.7], [-2.58, 6.5, 20.7], [-3.97, 7.42, 21.13], [-1.16, 6.42, 21.68], [-1.17, 1.64, 22.24], [-2.8, 4.1, 22.31], [-1.27, 4.92, 22.56], [-2.6, 2.45, 22.82], [-3.99, 0.0, 22.81], [-1.14, 0.0, 22.76], [-5.42, 2.51, 22.95], [-4.03, 4.9, 23.25], [-11.21, 4.11, 23.41], [-4.0, 1.62, 23.4], [-3.97, 6.47, 24.0], [-1.12, 7.4, 24.44], [-5.43, 6.49, 24.87], [-2.66, 6.86, 25.03], [-0.32, 3.79, 25.05], [-4.11, 1.54, 25.16], [-1.25, 1.14, 25.31], [-0.02, 2.26, 25.7], [-2.8, 0.66, 25.89], [-5.66, 0.75, 6.71], [-8.59, 2.34, 7.33], [-9.63, 1.05, 6.85], [-6.95, 1.63, 7.18], [-9.04, 3.83, 6.98], [-11.15, 6.88, 7.2], [-8.28, 6.31, 7.56], [-9.55, 7.31, 7.81], [-6.77, 6.42, 8.32], [-6.82, 1.58, 9.0], [-8.57, 4.72, 8.3], [-6.88, 4.86, 8.99], [-8.33, 2.3, 9.15], [-9.64, 7.73, 9.48], [-6.77, 7.7, 9.49], [-11.06, 2.43, 9.49], [-9.76, 4.97, 9.61], [-5.64, 4.11, 9.92], [-9.63, 1.61, 10.01], [-9.61, 6.41, 10.56], [-6.79, 7.4, 11.17], [-11.0, 6.51, 11.58], [-8.21, 6.5, 11.56], [-5.93, 3.87, 11.66], [-9.7, 1.69, 11.73], [-6.89, 1.16, 12.04], [-5.61, 2.3, 12.31], [-5.61, 5.22, 12.69], [-8.42, 1.35, 12.86], [-8.42, 6.17, 13.24], [-9.7, 5.03, 13.51], [-6.89, 5.56, 13.82], [-8.74, 7.74, 13.89], [-11.01, 2.66, 13.99], [-8.2, 2.63, 14.01], [-9.59, 3.56, 14.43], [-6.78, 2.56, 15.01], [-6.78, 5.5, 15.55], [-8.42, 0.22, 15.58], [-6.89, 1.03, 15.82], [-8.2, 6.32, 16.11], [-9.58, 3.87, 16.13], [-6.78, 3.87, 16.13], [-11.01, 6.32, 16.15], [-9.7, 1.03, 16.43], [-5.61, 0.22, 16.68], [-9.59, 5.5, 16.71], [-9.59, 2.56, 17.25], [-6.78, 3.56, 17.83], [-11.01, 2.63, 18.24], [-8.2, 2.66, 18.26], [-5.93, 0.0, 18.36], [-9.7, 5.56, 18.44], [-6.89, 5.03, 18.74], [-5.61, 6.17, 19.01], [-5.61, 1.35, 19.4], [-8.42, 5.22, 19.56], [-8.42, 2.3, 19.95], [-9.7, 1.16, 20.22], [-6.88, 1.71, 20.53], [-8.71, 3.88, 20.62], [-10.99, 6.51, 20.69], [-8.18, 6.49, 20.73], [-9.58, 7.42, 21.13], [-6.76, 6.43, 21.74], [-6.77, 1.68, 22.26], [-8.4, 4.12, 22.32], [-6.87, 4.93, 22.65], [-8.2, 2.47, 22.83], [-9.6, 7.74, 22.8], [-6.76, 0.05, 22.81], [-11.0, 2.49, 22.78], [-9.66, 4.92, 23.2], [-5.59, 4.14, 23.58], [-9.61, 1.64, 23.34], [-9.6, 6.46, 24.0], [-6.75, 7.45, 24.5], [-11.02, 6.51, 24.94], [-8.3, 6.89, 25.04], [-5.83, 3.82, 25.32], [-9.73, 1.64, 25.08], [-6.88, 1.1, 25.58], [-5.56, 2.21, 25.87], [-8.58, 0.68, 25.92], [-0.2, 0.5, 38.91], [-9.55, 2.43, 39.42], [-9.55, 0.5, 36.87], [-0.2, 2.44, 36.88], [-9.55, 2.44, 34.64], [-0.2, 0.5, 34.77], [-0.21, 2.42, 32.48], [-9.55, 0.49, 32.47], [-0.2, 0.51, 30.23], [-9.55, 2.41, 30.27], [-9.46, 0.44, 28.16], [-0.16, 2.38, 28.14], [-7.68, 0.5, 38.91], [-5.81, 2.43, 39.42], [-5.81, 0.5, 36.87], [-7.68, 2.44, 36.88], [-5.81, 2.44, 34.64], [-7.68, 0.5, 34.77], [-7.67, 2.45, 32.49], [-5.81, 0.5, 32.51], [-7.62, 0.48, 30.3], [-5.81, 2.54, 30.21], [-5.81, 0.63, 28.24], [-7.75, 2.55, 28.31], [-3.94, 0.5, 38.91], [-2.06, 2.43, 39.42], [-2.07, 0.5, 36.87], [-3.94, 2.44, 36.88], [-2.07, 2.44, 34.64], [-3.94, 0.5, 34.77], [-3.94, 2.44, 32.48], [-2.08, 0.49, 32.47], [-4.0, 0.48, 30.34], [-2.1, 2.42, 30.2], [-2.24, 0.53, 28.23], [-4.02, 2.6, 28.16], [-0.2, 4.37, 38.91], [-9.55, 6.31, 39.42], [-9.55, 4.38, 36.87], [-0.2, 6.31, 36.88], [-9.55, 6.31, 34.64], [-0.2, 4.37, 34.77], [-0.2, 6.31, 32.45], [-9.56, 4.38, 32.5], [-0.19, 4.3, 30.37], [-9.61, 6.3, 30.03], [-9.64, 4.48, 28.06], [-0.14, 5.2, 26.27], [-7.68, 4.37, 38.91], [-5.81, 6.31, 39.42], [-5.81, 4.38, 36.87], [-7.68, 6.31, 36.88], [-5.81, 6.31, 34.64], [-7.68, 4.37, 34.77], [-7.7, 6.31, 32.47], [-5.81, 4.39, 32.52], [-7.72, 4.4, 30.35], [-5.8, 6.23, 30.26], [-5.74, 5.39, 26.39], [-7.51, 6.15, 28.14], [-3.94, 4.37, 38.91], [-2.06, 6.31, 39.42], [-2.07, 4.38, 36.87], [-3.94, 6.31, 36.88], [-2.07, 6.31, 34.64], [-3.94, 4.37, 34.77], [-3.92, 6.31, 32.47], [-2.06, 4.38, 32.49], [-3.9, 4.4, 30.33], [-1.99, 6.3, 30.04], [-1.91, 4.5, 28.05], [-4.06, 6.2, 28.17]], "largest_force_eV_per_A": 0.045}, "notes_on_the_results": {"warnings": ["Alone, the slab of Si₃N₄ has states deep in its gap, as a face that isn't fully reconstructed does. Its bare levels, the dipole and the work may therefore be far from a real surface's, and so may the line-up where the crystals hardly bond.", "The joined cell has rearranged, moving an atom of Ga in NbGa₃ by 2.2 Å, and another search could end elsewhere.", "The crystals have begun to react or mix, and the values include that. These atoms have lost at least half of their shortest bonds to their own crystal, and are bonded to the other: 2 Ga of NbGa₃ (from Ga to N)."]}, "run_times": ["structure search with the learned potential PET-MAD and D3 (240 atoms): 1,403 s on 16 vCPUs (AMD EPYC).", "r²SCAN+rVV10 potentials and edges of a bulk crystal in our DFT code (28 atoms): 8 s on 16 vCPUs (AMD EPYC).", "HSE06 band edges of a bulk crystal in our DFT code (28 atoms): 12 s on 16 vCPUs (AMD EPYC).", "r²SCAN+rVV10 relaxation of a slab in our DFT code, 7 runs (72 to 240 atoms): 119 to 1,562 s each on 16 vCPUs (Intel Xeon).", "r²SCAN+rVV10 single point of a slab in our DFT code, 3 runs (240 atoms): 209 to 281 s each on 60 vCPUs (AMD EPYC).", "r²SCAN+rVV10 single point of a slab in our DFT code, 4 runs (72 to 168 atoms): 94 to 303 s each on 16 vCPUs (Intel Xeon)."]}